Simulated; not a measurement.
{"formula": "Ca2Y3S6", "space_group": "C2/m", "property": "Bader charges", "method": {"name": "r²SCAN, with Bader's analysis of the density", "program": "our DFT code", "known_error": "In our tests on over 100 crystals, our DFT code's and VASP's mean charges of an element differed by 0.01 e in the median, and by about 0.3 e at most, in perchlorates, where our DFT code's match a calculation with all the electrons."}, "notes": ["A Bader charge is not an oxidation state: in a salt it's usually smaller, and in an alloy it also counts how the atoms share the space.", "Our own script averages the atoms' charges, and gives any maximum of the density on a bond between two like atoms of a non-metal or metalloid to those atoms.", "Electrons between the atoms, as in an electride, count as an atom's unless the density has a maximum there."], "structure": {"cell": {"a": 6.828, "b": 11.812, "c": 6.918, "beta": 109.07}, "sites": [["Ca", "4g", 0, 0.1676, 0], ["Y", "2c", 0, 0, 0.5], ["Y", "4h", 0, 0.3364, 0.5], ["S", "4i", 0.2482, 0, 0.2598], ["S", "8j", 0.2423, 0.1697, 0.737]], "relaxed_in": "r²SCAN", "starting_structure": "a guess, made by putting other elements into another crystal's structure, and relaxing or resizing it with learned potentials"}, "values": {"mean_charges_e": {"Ca": 1.5, "Y": 1.95, "S": -1.47}, "mean_basin_volumes_Å3": {"Ca": 13.4, "Y": 14.7, "S": 32.0}}, "ground_state": {"method": "r²SCAN", "program": "our DFT code", "energy_above_hull_meV_per_atom": 4, "magnetic_order": "none"}, "run_times": {"this_property": ["Our DFT code, r²SCAN single point with Bader charges (11 atoms, 360 k-points): 12 s on 16 vCPUs (AMD EPYC)."]}}